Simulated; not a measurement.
{"formula": "KTaSi3O9", "space_group": "P-6c2", "property": "orbital make-up of the electronic states", "method": {"name": "r²SCAN, with Löwdin's projections of the states", "program": "our DFT code", "known_error": "In our tests on 61 crystals, our DFT code and VASP agreed within 0.05 eV on a centre and 1 point on a share nine times in ten, but another choice of orbitals often changes a share by 10 to 60% of itself, and typically moves a centre by 0.1 eV, or by 0.3 for an early metal's d and 0.7 for a metal's p."}, "notes": ["Our DFT code projects the states on free atoms' orbitals, made orthogonal by Löwdin's method, and our own script averages over energy, so counts and shares are approximate.", "A shell's centre is the mean energy of the middle 80% of its filled states, over all its element's atoms, and its marks are the means around their 10% and 90% points. Its count includes its share of the bonds, so a formally empty shell has one too.", "What a shell has below the lowest energy that is counted, as in the 2s bands of N, O and F, is left out, so its count can be short.", "Energies are from the valence-band top, and states are counted down to −12 eV, or −17 for K 3p. A shell may have gaps between its marks, so its centre is a mean and needn't be a level. Weight in a distant band can pull a mark far out, and the centre too.", "The shares of the highest filled and the lowest empty state are means over any states that are degenerate with them. Those within 0.3 eV can differ, since a flatter band nearby can outweigh that state.", "The rest of the states lies in shells that aren't named, such as most elements' outer s, or in no orbital, as between the atoms. Most metals' empty p shells aren't projected on, so their neighbours' counts and shares take in part of that weight.", "These states are calculated without spin–orbit coupling, which would split Ta 5d.", "The remaining notes are on the crystal's structure and ground state.", "In a wide-gap oxide of Ti, V, Nb, Ta, Mo or W, the gap in r²SCAN is typically 0 to 15% below the measured edge of absorption, by our tests.", "With spin–orbit coupling a gap in r²SCAN is usually too narrow, so it needn't be nearer the real one than the gap without."], "values": {"filled_shells": {"K 3p": {"electrons_per_atom": 6.0, "centre_eV": -11.04, "lower_mark_eV": -11.1, "upper_mark_eV": -11.0}, "Ta 5d": {"electrons_per_atom": 2.3, "centre_eV": -3.95, "lower_mark_eV": -6.1, "upper_mark_eV": -2.0}, "Si 3p": {"electrons_per_atom": 0.9, "centre_eV": -4.47, "lower_mark_eV": -6.5, "upper_mark_eV": -1.9}, "O 2p": {"electrons_per_atom": 5.1, "centre_eV": -2.68, "lower_mark_eV": -6.1, "upper_mark_eV": -0.7}}, "shares_within_0.3_eV_of_the_valence_band_top_percent": {"O 2p": 98, "the rest": 1}, "shares_within_0.3_eV_of_the_conduction_band_bottom_percent": {"Ta 5d": 72, "O 2p": 16, "Si 3p": 6, "the rest": 7}, "shares_of_the_highest_filled_state_percent": {"O 2p": 99, "the rest": 1}, "shares_of_the_lowest_empty_state_percent": {"Ta 5d": 71, "O 2p": 13, "Si 3p": 6, "the rest": 10}}, "structure": {"cell": {"a": 6.783, "c": 9.838}, "sites": [["K", "2a", 0, 0, 0], ["Ta", "2c", "1/3", "2/3", 0], ["Si", "6k", 0.4525, 0.052, 0.25], ["O", "6k", 0.4184, 0.2739, 0.25], ["O", "12l", 0.0948, 0.429, 0.1151]], "relaxed_in": "r²SCAN", "starting_structure": "a guess, made by putting other elements into another crystal's structure, and relaxing or resizing it with learned potentials"}, "ground_state": {"method": "r²SCAN", "program": "our DFT code", "energy_above_hull_meV_per_atom": 0, "magnetic_order": "none"}, "notes_on_the_results": {"notes": ["The highest energy at which K 3p holds most of the states is −10.99 eV, and the next band begins 3.05 eV above that."]}, "run_times": {"this_property": ["Our DFT code, r²SCAN single point with density of states (28 atoms, 75 k-points, 600-point k-mesh for the density of states): 76 s on 16 vCPUs (Intel Xeon)."]}}